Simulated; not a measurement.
{"step": "CH3CHC* → CH2CHC* + H*", "face": "hexagonal MoSi₂(10-11)", "method": "r²SCAN+rVV10 single points in two plane-wave PAW programs, our DFT code and VASP 6.6.1 (at 600 eV, mostly on its GW or hard potentials, with real-space projectors and from a rough start in RPBE), on a saddle and the minima on its two sides, as rev-vdW-DF2 made them from a learned potential's path. They share the slab of 60 atoms, the k-mesh and the smearing. Both values are without spin, so that they can be compared. rev-vdW-DF2 found no moment at the saddle, though r²SCAN may have a lower, magnetic state. The minima needn't be the lowest states of the reactants and products, and a star marks what is adsorbed. This tests the programs, and says nothing of the functional's own error.", "bonded": {"before": "C to 1 Mo and 2 Si; C to 1 Mo", "top": "C to 1 Mo and 2 Si; H to 1 Si", "after": "C to 1 Mo and 2 Si; H to 1 Mo and 1 Si"}, "top_above_the_minimum_before_it_eV": {"our DFT code": 1.442, "VASP": 1.439, "difference": "0.003 eV, 0.2% of their mean size"}, "top_above_the_minimum_after_it_eV": {"our DFT code": 0.802, "VASP": 0.801, "difference": "0.001 eV, 0.1% of their mean size"}, "run_times": ["r²SCAN+rVV10 single point on a slab in our DFT code, with a search for lower electronic states, 3 runs (67 atoms): 86 to 274 s each on 16 vCPUs (AMD EPYC, Intel Xeon)."]}